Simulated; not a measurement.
{"material": "P-3m1 BaMg₂P₂(10-11) on F-43m ZnTe(100)", "family": "junctions of semiconductors and insulators", "design": {"substrate": "ZnTe", "film": "BaMg2P2", "fit": 1}, "method": "One abrupt interface between two stoichiometric slabs in vacuum, at 0 K, with the film strained to the substrate. Indices are on the axes of each space group's standard setting. Each crystal was relaxed beforehand in r²SCAN+rVV10 in VASP. The learned potential PET-MAD ranked its faces and endings, and with D3 chose the arrangement, and but for magnetic metals and some other magnets set the film's thinning and inner displacements and each slab's far face, which DFT holds as they are. r²SCAN+rVV10 in our DFT code (PAW, 480 eV, dipole correction) relaxed up to 6 Å on each side of the interface, and the same atoms of each slab alone, for up to three pairs of endings. The values are those of the pair with the highest work of separation less the cost of its two cuts, which is the potential's less what the bare slabs gain in DFT. Band edges are those of the unstrained bulk crystals in HSE06, plus any spin–orbit shift from r²SCAN in VASP, lined up by the atoms' potentials in each slab's middle, and followed to the interface along any field there.", "check_against_measurements": {"summary": "The valence offsets were compared with published measurements on 103 pairs, whatever face was measured, and the conduction offsets on 40, many of them derived from measured gaps. They were 0.91 and 0.93 eV off (root mean square). Half of the valence offsets were within 0.38 eV, but 19 missed by over 1 eV, and the worst by 3.9 eV. Sorted afterwards, those with a face that is said to be made neutral by a partly filled plane, or with a warning of a field, did no better than predicting no change, and those with a gap of over 6 eV were about 1.2 eV off. The work and the dipole are unchecked. About a fifth of the library was added after this comparison: most of its magnets, ordered alloys and semimetals, every crystal of over 24 atoms, and those with Pr, Nd or a noble gas.", "properties": {"valence offset": {"bar": "missed, with a mean error in a change of 0.92 eV, against a bar of 0.35 and 1.76 for predicting no change", "least_change_taken_as_resolved": "0.95 eV"}, "conduction offset": {"bar": "missed, with a mean error in a change of 0.70 eV, against a bar of 0.35 and 1.42 for predicting no change", "least_change_taken_as_resolved": "0.95 eV"}}}, "known_limit": "Our DFT code often warns that a k-mesh, which is shifted off Γ, lacks the crystal's symmetry. For 107 bulk crystals with that warning, the HSE06 gaps were within 0.1 eV of VASP's. Its effect on the slabs is untested.", "warnings": ["Nothing tests how far the two crystals would react in time, or whether this interface could be grown. Other faces, endings or oxygen contents can give very different values."], "caution": "Some of these results are doubtful; see the notes after them.", "substrate": {"formula": "ZnTe", "space_group": "F-43m", "lattice_lengths_A": [6.085, 6.085, 6.085], "face": "(100)", "cells_in_the_ending": 2, "outer_planes_before_relaxing": "Zn, Te₂ at 1.5 Å", "on_the_relaxed_bare_face": "each element's outermost atom lies at a depth of 0.0 Å for Zn and 0.0 Å for Te", "hse06_gap_eV": 2.03, "r2scan_rvv10_gap_without_spin_orbit_coupling_eV": 1.83, "spin_orbit_coupling_included": true, "bare_ionisation_energy_eV": 5.19, "bare_electron_affinity_eV": 3.15}, "film": {"formula": "BaMg2P2", "space_group": "P-3m1", "lattice_lengths_A": [4.35, 4.35, 7.578], "face": "(10-11)", "cells_in_the_ending": 1, "outer_planes_before_relaxing": "Mg, BaP at 0.9 Å, P at 1.2 Å, Mg at 2.0 Å", "on_the_relaxed_bare_face": "each element's outermost atom lies at a depth of 0.0 Å for Mg, 0.4 Å for P and 0.5 Å for Ba", "note": "The lattice lengths are the unstrained crystal's, and the bare levels the strained film's.", "hse06_gap_eV": 1.76, "r2scan_rvv10_gap_without_spin_orbit_coupling_eV": 1.44, "spin_orbit_coupling_included": true, "bare_ionisation_energy_eV": 4.03, "bare_electron_affinity_eV": 2.27}, "fit": "4 cells of BaMg₂P₂(10-11) on 8 of ZnTe(100), with [1-210] along [01-1], in 148.1 Å² and 236 atoms; the film is strained by +1.7% and −1.1% in the plane and +0.1% along its normal", "values": {"valence_offset_eV": -0.28, "conduction_offset_eV": -0.56, "work_of_separation_J_per_m2": 0.85, "shortest_distance_across_A": 2.36, "interface_dipole_eV": -1.44, "alignment": "staggered (type II), with the lower conduction edge in BaMg₂P₂ and the higher valence edge in ZnTe"}, "standard_errors": {}, "definitions": {"valence_offset_eV": "The film's valence edge less the substrate's.", "conduction_offset_eV": "The film's conduction edge less the substrate's.", "work_of_separation_J_per_m2": "The energy to part the interface into two relaxed slabs, with the film still strained.", "shortest_distance_across_A": "The shortest distance between an atom of the substrate and one of the film.", "interface_dipole_eV": "How far joining raises the film's levels against the substrate's, from where a common vacuum level puts them."}, "search": ["the learned potential PET-MAD, with D3's dispersion, relaxed 32 placings of 2 pairs of endings, and has a work of separation of 0.90 J/m² for this one", "ZnTe(100) is made neutral by a partly filled outer plane, and ends, before relaxing and in 2 cells of its face, in Zn, Te₂ at 1.5 Å", "BaMg₂P₂ ends, before relaxing and in one cell of its face, in Mg, BaP at 0.9 Å, P at 1.2 Å, Mg at 2.0 Å"], "other_endings": ["in the same DFT with ZnTe ending in Te, Zn₂ at 1.5 Å, which ranks 0.75 J/m² behind: valence offset +0.67 eV, conduction offset +0.39 eV, dipole −1.47 eV and work of separation 0.32 J/m², with a bare ionisation energy of 6.17 eV for ZnTe and P–Te nearest across (its joined cell's furthest atom, of Zn, moved 1.16 Å)"], "bonding": "shortest distance across 2.36 Å (P–Zn, the film's atom first); contacts within 1.17 times their covalent radii and 0.7 Å of both atoms' shortest: P–Zn 2.7 per nm² at 2.36 Å, Mg–Te 2.7 per nm² at 2.86–2.91 Å, Mg–Zn 2.7 per nm² at 2.94–3.00 Å, Ba–Te 2.7 per nm² at 3.48–3.49 Å", "structure": {"cell_A": [[0.0, 8.606, 0.0], [-17.212, 0.0, 0.0], [0.0, 0.0, 53.76]], "symbols": "Zn Te Te Zn Zn Te Te Zn Zn Te Te Zn Zn Te Te Zn Zn Te Te Zn Zn Te Te Zn Zn Te Te Zn Zn Te Te Zn Zn Te Te Zn Zn Te Te Zn Zn Te Te Zn Zn Te Te Zn Zn Te Te Zn Zn Te Te Zn Zn Te Te Zn Zn Te Te Zn Zn Te Te Zn Zn Te Te Zn Zn Te Te Zn Zn Te Te Zn Zn Te Te Zn Zn Te Te Zn Zn Te Te Zn Zn Te Te Zn Mg P Ba P Mg Mg P Ba P Mg Mg P Ba P Mg Mg P Ba P Mg Mg P Ba P Mg Mg P Ba P Mg Mg P Ba P Mg Mg P Ba P Mg Mg P Ba P Mg Mg P Ba P Mg Mg P Ba P Mg Mg P Ba P Mg Mg P Ba P Mg Mg P Ba P Mg Mg P Ba P Mg Mg P Ba P Mg Mg P Ba P Mg Mg P Ba P Mg Mg P Ba P Mg Mg P Ba P Mg Mg P Ba P Mg Mg P Ba P Mg Mg P Ba P Mg Mg P Ba P Mg Mg P Ba P Mg Mg P Ba P Mg Mg P Ba P Mg Mg P Ba P Mg", "substrate_atoms": 96, "positions_from_the_learned_potential_A": [[-12.91, 4.31, 7.07], [-8.6, 6.18, 7.11], [-8.6, 2.44, 7.11], [-10.75, 6.45, 8.7], [-10.76, 2.15, 8.7], [-10.77, 4.3, 10.24], [-6.44, 4.3, 10.24], [-12.91, 4.3, 11.77], [-8.61, 4.3, 11.77], [-8.61, 6.45, 13.29], [-8.61, 2.15, 13.29], [-10.76, 6.45, 14.81], [-10.76, 2.15, 14.81], [-10.76, 4.3, 16.33], [-6.45, 4.3, 16.33], [-12.91, 4.3, 17.85], [-8.61, 4.3, 17.85], [-8.59, 6.42, 19.37], [-8.66, 2.13, 19.36], [-10.7, 6.28, 20.92], [-10.79, 2.01, 20.95], [-10.81, 4.15, 22.52], [-6.33, 4.15, 22.36], [-8.52, 3.77, 23.71], [-0.0, 0.01, 7.07], [-12.9, 1.87, 7.11], [-12.91, 6.74, 7.11], [-15.06, 2.15, 8.7], [-15.06, 6.46, 8.7], [-15.07, 0.0, 10.24], [-10.74, 0.0, 10.24], [0.0, 0.0, 11.77], [-12.91, 0.0, 11.77], [-12.91, 2.15, 13.29], [-12.91, 6.45, 13.29], [-15.06, 2.15, 14.81], [-15.06, 6.45, 14.81], [-15.06, 0.0, 16.33], [-10.76, 0.0, 16.33], [0.0, 0.0, 17.85], [-12.91, 0.0, 17.85], [-12.9, 2.15, 19.37], [-12.86, 6.45, 19.37], [-15.04, 2.21, 20.87], [-15.08, 6.52, 20.78], [-15.32, 0.07, 22.36], [-10.69, 8.44, 22.47], [-13.04, 8.03, 23.41], [-4.31, 4.31, 7.07], [-17.21, 6.18, 7.11], [-17.21, 2.44, 7.11], [-2.15, 6.45, 8.7], [-2.15, 2.15, 8.7], [-2.16, 4.3, 10.24], [-15.05, 4.3, 10.24], [-4.3, 4.3, 11.77], [0.0, 4.3, 11.77], [0.0, 6.45, 13.29], [0.0, 2.15, 13.29], [-2.15, 6.45, 14.81], [-2.15, 2.15, 14.81], [-2.15, 4.3, 16.33], [-15.06, 4.3, 16.33], [-4.3, 4.3, 17.85], [0.0, 4.3, 17.85], [-0.06, 6.48, 19.36], [-17.2, 2.18, 19.37], [-2.19, 6.59, 20.94], [-2.1, 2.32, 20.93], [-2.21, 4.45, 22.52], [-14.93, 4.45, 22.36], [-17.12, 4.82, 23.71], [-8.61, 0.01, 7.07], [-4.3, 1.87, 7.11], [-4.3, 6.74, 7.11], [-6.45, 2.15, 8.7], [-6.45, 6.46, 8.7], [-6.47, 0.0, 10.24], [-2.14, 0.0, 10.24], [-8.61, 0.0, 11.77], [-4.3, 0.0, 11.77], [-4.3, 2.15, 13.29], [-4.3, 6.45, 13.29], [-6.45, 2.15, 14.81], [-6.45, 6.45, 14.81], [-6.45, 0.0, 16.33], [-2.15, 0.0, 16.33], [-8.61, 0.0, 17.85], [-4.3, 0.0, 17.85], [-4.26, 2.15, 19.37], [-4.29, 6.45, 19.37], [-6.47, 2.07, 20.78], [-6.43, 6.39, 20.87], [-6.72, 8.52, 22.36], [-2.08, 0.16, 22.48], [-4.44, 0.56, 23.41], [-14.09, 1.07, 46.69], [-15.33, 7.52, 46.29], [-0.65, 1.06, 46.17], [-11.7, 1.06, 45.86], [-12.89, 7.52, 45.02], [-15.78, 7.52, 43.71], [-17.05, 1.06, 42.95], [-10.93, 1.06, 42.7], [-13.43, 7.52, 42.49], [-14.69, 1.06, 41.74], [-0.3, 1.06, 40.33], [-1.55, 7.51, 39.54], [-12.65, 7.51, 39.35], [-15.14, 1.06, 39.16], [-16.4, 7.52, 38.37], [-2.0, 7.51, 36.95], [-11.87, 7.51, 36.16], [-14.36, 1.06, 35.97], [-16.84, 7.51, 35.78], [-0.89, 1.06, 34.99], [-12.31, 7.51, 33.58], [-13.57, 1.06, 32.78], [-16.06, 7.51, 32.59], [-1.34, 1.06, 32.41], [-11.2, 1.06, 31.62], [-14.02, 1.06, 30.2], [-15.26, 7.49, 29.38], [-0.57, 1.05, 29.25], [-11.64, 1.05, 29.02], [-12.87, 7.52, 28.27], [-15.8, 7.55, 26.84], [-17.05, 1.07, 26.17], [-10.84, 1.11, 25.69], [-13.42, 7.5, 25.66], [-14.81, 1.13, 25.0], [-5.48, 3.22, 46.69], [-6.73, 1.06, 46.29], [-9.26, 3.21, 46.17], [-3.09, 3.22, 45.86], [-4.28, 1.06, 45.02], [-7.18, 1.06, 43.71], [-8.45, 3.21, 42.95], [-2.33, 3.21, 42.7], [-4.83, 1.06, 42.49], [-6.09, 3.22, 41.74], [-8.9, 3.21, 40.33], [-10.16, 1.06, 39.54], [-4.04, 1.06, 39.35], [-6.53, 3.21, 39.16], [-7.79, 1.06, 38.37], [-10.61, 1.06, 36.95], [-3.26, 1.06, 36.16], [-5.75, 3.21, 35.97], [-8.24, 1.06, 35.78], [-9.5, 3.22, 34.99], [-3.71, 1.06, 33.58], [-4.96, 3.21, 32.78], [-7.46, 1.06, 32.59], [-9.94, 3.21, 32.41], [-2.6, 3.22, 31.62], [-5.41, 3.21, 30.2], [-6.65, 1.08, 29.38], [-9.18, 3.22, 29.22], [-3.05, 3.22, 29.01], [-4.27, 1.05, 28.27], [-7.2, 1.02, 26.84], [-8.35, 3.27, 25.99], [-2.28, 3.15, 25.74], [-4.81, 1.07, 25.67], [-5.87, 3.36, 25.06], [-14.09, 5.37, 46.69], [-15.33, 3.22, 46.29], [-0.65, 5.37, 46.17], [-11.7, 5.37, 45.86], [-12.89, 3.22, 45.02], [-15.78, 3.21, 43.71], [-17.05, 5.36, 42.95], [-10.93, 5.36, 42.7], [-13.43, 3.22, 42.49], [-14.69, 5.37, 41.74], [-0.3, 5.36, 40.33], [-1.55, 3.21, 39.54], [-12.65, 3.21, 39.35], [-15.14, 5.36, 39.16], [-16.4, 3.22, 38.37], [-2.0, 3.21, 36.95], [-11.87, 3.21, 36.16], [-14.36, 5.36, 35.97], [-16.84, 3.21, 35.78], [-0.89, 5.37, 34.99], [-12.31, 3.21, 33.58], [-13.57, 5.36, 32.78], [-16.06, 3.21, 32.59], [-1.34, 5.36, 32.41], [-11.2, 5.37, 31.62], [-14.02, 5.36, 30.2], [-15.29, 3.22, 29.49], [-0.58, 5.35, 29.22], [-11.65, 5.36, 29.01], [-12.91, 3.19, 28.28], [-15.74, 3.13, 26.96], [-16.95, 5.31, 25.99], [-10.89, 5.42, 25.75], [-13.39, 3.1, 25.8], [-14.48, 5.22, 25.06], [-5.48, 7.52, 46.69], [-6.73, 5.37, 46.29], [-9.26, 7.52, 46.17], [-3.09, 7.52, 45.86], [-4.28, 5.37, 45.02], [-7.18, 5.37, 43.71], [-8.45, 7.52, 42.95], [-2.33, 7.51, 42.7], [-4.83, 5.37, 42.49], [-6.09, 7.52, 41.74], [-8.9, 7.51, 40.33], [-10.16, 5.36, 39.54], [-4.04, 5.36, 39.35], [-6.53, 7.51, 39.16], [-7.79, 5.37, 38.37], [-10.61, 5.36, 36.95], [-3.26, 5.36, 36.16], [-5.75, 7.51, 35.97], [-8.24, 5.36, 35.78], [-9.5, 7.52, 34.99], [-3.71, 5.36, 33.58], [-4.96, 7.51, 32.78], [-7.46, 5.36, 32.59], [-9.94, 7.51, 32.41], [-2.6, 7.52, 31.62], [-5.41, 7.51, 30.2], [-6.68, 5.35, 29.49], [-9.17, 7.52, 29.25], [-3.04, 7.52, 29.02], [-4.3, 5.38, 28.28], [-7.13, 5.44, 26.96], [-8.45, 7.5, 26.17], [-2.24, 7.46, 25.69], [-4.78, 5.47, 25.79], [-6.2, 7.45, 24.99]], "relaxed_positions_A": [[-12.91, 4.31, 7.07], [-8.6, 6.18, 7.11], [-8.6, 2.44, 7.11], [-10.75, 6.45, 8.7], [-10.76, 2.15, 8.7], [-10.77, 4.3, 10.24], [-6.44, 4.3, 10.24], [-12.91, 4.3, 11.77], [-8.61, 4.3, 11.77], [-8.61, 6.45, 13.29], [-8.61, 2.15, 13.29], [-10.76, 6.45, 14.81], [-10.76, 2.15, 14.81], [-10.76, 4.3, 16.33], [-6.45, 4.3, 16.33], [-12.91, 4.3, 17.85], [-8.61, 4.3, 17.85], [-8.59, 6.42, 19.36], [-8.66, 2.13, 19.36], [-10.7, 6.27, 20.92], [-10.79, 2.0, 20.95], [-10.81, 4.15, 22.51], [-6.33, 4.15, 22.36], [-8.53, 3.76, 23.7], [-0.0, 0.01, 7.07], [-12.9, 1.87, 7.11], [-12.91, 6.74, 7.11], [-15.06, 2.15, 8.7], [-15.06, 6.46, 8.7], [-15.07, 0.0, 10.24], [-10.74, 0.0, 10.24], [0.0, 0.0, 11.77], [-12.91, 0.0, 11.77], [-12.91, 2.15, 13.29], [-12.91, 6.45, 13.29], [-15.06, 2.15, 14.81], [-15.06, 6.45, 14.81], [-15.06, 0.0, 16.33], [-10.76, 0.0, 16.33], [0.0, 0.0, 17.85], [-12.91, 0.0, 17.85], [-12.9, 2.15, 19.37], [-12.87, 6.45, 19.37], [-15.04, 2.2, 20.88], [-15.08, 6.52, 20.78], [-15.32, 0.07, 22.36], [-10.69, 8.43, 22.47], [-13.04, 8.02, 23.41], [-4.31, 4.31, 7.07], [-17.21, 6.18, 7.11], [-17.21, 2.44, 7.11], [-2.15, 6.45, 8.7], [-2.15, 2.15, 8.7], [-2.16, 4.3, 10.24], [-15.05, 4.3, 10.24], [-4.3, 4.3, 11.77], [0.0, 4.3, 11.77], [0.0, 6.45, 13.29], [0.0, 2.15, 13.29], [-2.15, 6.45, 14.81], [-2.15, 2.15, 14.81], [-2.15, 4.3, 16.33], [-15.06, 4.3, 16.33], [-4.3, 4.3, 17.85], [0.0, 4.3, 17.85], [-0.06, 6.48, 19.36], [-17.2, 2.19, 19.36], [-2.19, 6.6, 20.95], [-2.1, 2.33, 20.92], [-2.21, 4.46, 22.52], [-14.94, 4.45, 22.36], [-17.13, 4.83, 23.7], [-8.61, 0.01, 7.07], [-4.3, 1.87, 7.11], [-4.3, 6.74, 7.11], [-6.45, 2.15, 8.7], [-6.45, 6.46, 8.7], [-6.47, 0.0, 10.24], [-2.14, 0.0, 10.24], [-8.61, 0.0, 11.77], [-4.3, 0.0, 11.77], [-4.3, 2.15, 13.29], [-4.3, 6.45, 13.29], [-6.45, 2.15, 14.81], [-6.45, 6.45, 14.81], [-6.45, 0.0, 16.33], [-2.15, 0.0, 16.33], [-8.61, 0.0, 17.85], [-4.3, 0.0, 17.85], [-4.26, 2.15, 19.37], [-4.29, 6.45, 19.37], [-6.48, 2.08, 20.78], [-6.44, 6.39, 20.88], [-6.71, 8.53, 22.36], [-2.09, 0.17, 22.47], [-4.44, 0.57, 23.41], [-14.07, 1.07, 46.73], [-15.31, 7.52, 46.32], [-0.63, 1.06, 46.21], [-11.68, 1.07, 45.89], [-12.87, 7.52, 45.05], [-15.76, 7.52, 43.75], [-17.04, 1.06, 42.98], [-10.92, 1.06, 42.74], [-13.42, 7.52, 42.52], [-14.67, 1.07, 41.78], [-0.28, 1.06, 40.36], [-1.54, 7.51, 39.57], [-12.63, 7.51, 39.38], [-15.12, 1.06, 39.19], [-16.38, 7.52, 38.4], [-1.98, 7.51, 36.99], [-11.85, 7.51, 36.19], [-14.34, 1.06, 36.0], [-16.83, 7.52, 35.82], [-0.87, 1.07, 35.02], [-12.3, 7.51, 33.61], [-13.55, 1.06, 32.81], [-16.04, 7.51, 32.63], [-1.32, 1.06, 32.44], [-11.18, 1.07, 31.65], [-14.0, 1.06, 30.23], [-15.25, 7.49, 29.41], [-0.56, 1.05, 29.27], [-11.62, 1.06, 29.05], [-12.86, 7.52, 28.29], [-15.79, 7.55, 26.86], [-17.06, 1.07, 26.19], [-10.85, 1.12, 25.69], [-13.41, 7.5, 25.68], [-14.81, 1.13, 25.01], [-5.46, 3.22, 46.73], [-6.71, 1.07, 46.32], [-9.24, 3.22, 46.21], [-3.07, 3.22, 45.89], [-4.26, 1.07, 45.05], [-7.16, 1.06, 43.75], [-8.43, 3.22, 42.98], [-2.31, 3.21, 42.74], [-4.81, 1.07, 42.52], [-6.07, 3.22, 41.78], [-8.89, 3.21, 40.36], [-10.14, 1.06, 39.57], [-4.03, 1.06, 39.38], [-6.51, 3.21, 39.19], [-7.77, 1.07, 38.4], [-10.59, 1.06, 36.99], [-3.24, 1.06, 36.19], [-5.73, 3.21, 36.0], [-8.22, 1.06, 35.82], [-9.48, 3.22, 35.02], [-3.69, 1.06, 33.61], [-4.95, 3.21, 32.81], [-7.44, 1.06, 32.63], [-9.93, 3.21, 32.44], [-2.58, 3.22, 31.65], [-5.39, 3.21, 30.23], [-6.64, 1.08, 29.41], [-9.17, 3.22, 29.24], [-3.03, 3.22, 29.03], [-4.26, 1.05, 28.29], [-7.19, 1.03, 26.86], [-8.35, 3.27, 26.01], [-2.29, 3.15, 25.74], [-4.81, 1.08, 25.68], [-5.89, 3.36, 25.07], [-14.07, 5.37, 46.73], [-15.31, 3.22, 46.32], [-0.63, 5.37, 46.21], [-11.68, 5.37, 45.89], [-12.87, 3.22, 45.05], [-15.76, 3.22, 43.75], [-17.04, 5.37, 42.98], [-10.92, 5.36, 42.74], [-13.42, 3.22, 42.52], [-14.67, 5.37, 41.78], [-0.28, 5.36, 40.36], [-1.54, 3.21, 39.57], [-12.63, 3.21, 39.38], [-15.12, 5.36, 39.19], [-16.38, 3.22, 38.4], [-1.98, 3.21, 36.99], [-11.85, 3.21, 36.19], [-14.34, 5.36, 36.0], [-16.83, 3.21, 35.82], [-0.87, 5.37, 35.02], [-12.3, 3.21, 33.61], [-13.55, 5.36, 32.81], [-16.04, 3.21, 32.63], [-1.32, 5.36, 32.44], [-11.18, 5.37, 31.65], [-14.0, 5.36, 30.23], [-15.28, 3.22, 29.52], [-0.57, 5.35, 29.24], [-11.64, 5.36, 29.03], [-12.9, 3.19, 28.3], [-15.73, 3.13, 26.98], [-16.96, 5.31, 26.01], [-10.89, 5.43, 25.75], [-13.39, 3.1, 25.81], [-14.5, 5.22, 25.07], [-5.46, 7.52, 46.73], [-6.71, 5.37, 46.32], [-9.24, 7.52, 46.21], [-3.07, 7.52, 45.89], [-4.26, 5.37, 45.05], [-7.16, 5.37, 43.75], [-8.43, 7.52, 42.98], [-2.31, 7.52, 42.74], [-4.81, 5.37, 42.52], [-6.07, 7.52, 41.78], [-8.89, 7.51, 40.36], [-10.14, 5.36, 39.57], [-4.03, 5.36, 39.38], [-6.51, 7.52, 39.19], [-7.77, 5.37, 38.4], [-10.59, 5.36, 36.99], [-3.24, 5.36, 36.19], [-5.73, 7.51, 36.0], [-8.22, 5.36, 35.82], [-9.48, 7.52, 35.02], [-3.69, 5.36, 33.61], [-4.95, 7.51, 32.81], [-7.44, 5.36, 32.63], [-9.93, 7.52, 32.44], [-2.58, 7.52, 31.65], [-5.39, 7.51, 30.23], [-6.68, 5.35, 29.52], [-9.17, 7.53, 29.27], [-3.02, 7.52, 29.05], [-4.3, 5.38, 28.3], [-7.13, 5.45, 26.98], [-8.45, 7.5, 26.19], [-2.24, 7.45, 25.69], [-4.78, 5.47, 25.81], [-6.21, 7.45, 25.01]], "largest_force_eV_per_A": 0.014}, "notes_on_the_results": {"warnings": ["ZnTe's bare levels, and so the dipole, are those of its partly filled plane, and may be far from a real surface's. So may the line-up, where the crystals hardly bond.", "Alone, the slab of ZnTe has rearranged, moving an atom of Zn by 1.4 Å. Its bare levels are that slab's, and the work is measured against it."]}, "run_times": ["structure search with the learned potential PET-MAD and D3 (236 atoms): 309 s on 16 vCPUs (Intel Xeon).", "r²SCAN+rVV10 potentials and edges of a bulk crystal in our DFT code, 2 runs (2 to 5 atoms): 4 s each on 16 vCPUs (AMD EPYC).", "HSE06 band edges of a bulk crystal in our DFT code, 2 runs (2 to 5 atoms): 8 to 26 s each on 16 vCPUs (AMD EPYC, Intel Xeon).", "r²SCAN+rVV10 relaxation of a slab in our DFT code, 6 runs (96 to 236 atoms): 86 to 3,918 s each on 16 vCPUs (AMD EPYC).", "r²SCAN+rVV10 single point of a slab in our DFT code, 2 runs (236 atoms): 435 to 494 s each on 60 vCPUs (Intel Xeon).", "r²SCAN+rVV10 single point of a slab in our DFT code, 3 runs (96 to 140 atoms): 134 to 176 s each on 16 vCPUs (AMD EPYC)."]}